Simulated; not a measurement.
{"formula": "FrTl2NbS4", "space_group": "I-42m", "property": "band gap", "method": {"name": "HSE06, without phonons or spin–orbit coupling, but for the values that name the coupling", "program": "dft", "known_error": "In our tests on 56 compounds of Tl, Pb or Bi, HSE06 without spin–orbit coupling missed the measured gap by 0.5 eV on average, and was usually too wide."}, "notes": ["The change that spin–orbit coupling makes to the gap is from HSE06 made self-consistent with it.", "In our tests on 16 gaps under 4 eV, HSE06 with the coupling was 0.2 eV narrower than measured on average, and it can be 1 eV narrower in an ionic crystal.", "Coordinates of k are in the reciprocal axes of the conventional cell.", "The remaining notes are on the crystal's structure and ground state.", "Nearly all the compounds of Fr from which the hull is built are copies of like elements' compounds, so a missing competing phase is likelier than usual."], "values": {"band_gap_eV": 3.24, "gap_type": "direct", "valence_top_at": "zone-boundary point k = (0.5, 0.5, 0)", "conduction_bottom_at": "zone-boundary point k = (0.5, 0.5, 0)", "least_direct_gap_eV": 3.24, "band_gap_with_spin_orbit_eV": 3.03, "gap_type_with_spin_orbit": "indirect", "least_direct_gap_with_spin_orbit_eV": 3.11}, "structure": {"cell": {"a": 7.702, "c": 8.455}, "sites": [["Fr", "2a", 0, 0, 0], ["Tl", "4c", 0, 0.5, 0], ["Nb", "2b", 0, 0, 0.5], ["S", "8i", 0.1753, 0.1753, 0.3514]], "relaxed_in": "r²SCAN+rVV10", "starting_structure": "a guess, made by putting other elements into another crystal's structure, with its cell estimated from like compounds, by learned potentials and a fit to DFT's volumes"}, "ground_state": {"method": "r²SCAN+rVV10", "program": "dft", "energy_above_hull_meV_per_atom": 24, "band_gap_eV": 2.71, "band_gap_with_spin_orbit_eV": 2.55, "magnetic_order": "none"}, "notes_on_the_results": {"notes": ["The conduction bands are as low at a point near k = (0, 0, 0.7), to within 0.01 eV."]}, "run_times": {"this_property": ["HSE06 single point with band energies, 2 runs (8 atoms): 18 s (45 k-points, bands at 5 k-points) and 24 s (16 k-points, bands at 2 k-points) on 16 vCPUs (Intel Xeon).", "HSE06+SOC single point with band energies (8 atoms, 16 k-points, bands at 2 k-points): 3.0 min on 32 vCPUs (Intel Xeon).", "Together these used 1.8 vCPU-hours."]}}